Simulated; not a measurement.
{"material": "P6₃mc InN(11-20) on I-42d AgInS₂(101)", "family": "junctions of semiconductors and insulators", "design": {"substrate": "AgInS2", "film": "InN", "fit": 1}, "method": "One abrupt interface between two stoichiometric slabs in vacuum, at 0 K, with the film strained to the substrate. Indices are on the axes of each space group's standard setting. Each crystal was relaxed beforehand in r²SCAN+rVV10 in VASP. The learned potential PET-MAD ranked its faces and endings, and with D3 chose the arrangement, and but for magnetic metals and some other magnets set the film's thinning and inner displacements and each slab's far face, which DFT holds as they are. r²SCAN+rVV10 in our DFT code (PAW, 480 eV, dipole correction) relaxed up to 6 Å on each side of the interface, and the same atoms of each slab alone, for up to three pairs of endings. The values are those of the pair with the highest work of separation less the cost of its two cuts, which is the potential's less what the bare slabs gain in DFT. Band edges are those of the unstrained bulk crystals in HSE06, plus any spin–orbit shift from r²SCAN in VASP, lined up by the atoms' potentials in each slab's middle, and followed to the interface along any field there.", "check_against_measurements": {"summary": "The valence offsets were compared with published measurements on 103 pairs, whatever face was measured, and the conduction offsets on 40, many of them derived from measured gaps. They were 0.91 and 0.93 eV off (root mean square). Half of the valence offsets were within 0.38 eV, but 19 missed by over 1 eV, and the worst by 3.9 eV. Sorted afterwards, those with a face that is said to be made neutral by a partly filled plane, or with a warning of a field, did no better than predicting no change, and those with a gap of over 6 eV were about 1.2 eV off. The work and the dipole are unchecked. About a fifth of the library was added after this comparison: most of its magnets, ordered alloys and semimetals, every crystal of over 24 atoms, and those with Pr, Nd or a noble gas.", "properties": {"valence offset": {"bar": "missed, with a mean error in a change of 0.92 eV, against a bar of 0.35 and 1.76 for predicting no change", "least_change_taken_as_resolved": "0.95 eV"}, "conduction offset": {"bar": "missed, with a mean error in a change of 0.70 eV, against a bar of 0.35 and 1.42 for predicting no change", "least_change_taken_as_resolved": "0.95 eV"}}}, "known_limit": "Our DFT code often warns that a k-mesh, which is shifted off Γ, lacks the crystal's symmetry. For 107 bulk crystals with that warning, the HSE06 gaps were within 0.1 eV of VASP's. Its effect on the slabs is untested.", "warnings": ["Nothing tests how far the two crystals would react in time, or whether this interface could be grown. Other faces, endings or oxygen contents can give very different values."], "caution": "Some of these results are doubtful; see the notes after them.", "substrate": {"formula": "AgInS2", "space_group": "I-42d", "lattice_lengths_A": [5.877, 5.877, 11.228], "face": "(101)", "cells_in_the_ending": 1, "outer_planes_before_relaxing": "S, In at 0.6 Å, S at 1.2 Å, In at 1.9 Å", "on_the_relaxed_bare_face": "each element's outermost atom lies at a depth of 0.0 Å for S, 1.2 Å for In and 3.0 Å for Ag", "hse06_gap_eV": 1.45, "r2scan_rvv10_gap_without_spin_orbit_coupling_eV": 0.78, "spin_orbit_coupling_included": true, "bare_ionisation_energy_eV": 6.42, "bare_electron_affinity_eV": 4.97}, "film": {"formula": "InN", "space_group": "P6_3mc", "lattice_lengths_A": [3.54, 3.54, 5.723], "face": "(11-20)", "cells_in_the_ending": 1, "outer_planes_before_relaxing": "In₂N₂, In₂N₂ at 1.8 Å", "on_the_relaxed_bare_face": "each element's outermost atom lies at a depth of 0.0 Å for N and 0.2 Å for In", "note": "The lattice lengths are the unstrained crystal's, and the bare levels the strained film's.", "hse06_gap_eV": 0.68, "r2scan_rvv10_gap_without_spin_orbit_coupling_eV": 0.04, "spin_orbit_coupling_included": true, "bare_ionisation_energy_eV": 6.03, "bare_electron_affinity_eV": 5.34}, "fit": "2 cells of InN(11-20) on 2 of AgInS₂(101), with [0001] along [010], in 74.5 Å² and 184 atoms; the film is strained by +3.3% and +2.7% in the plane and −2.4% along its normal", "values": {"valence_offset_eV": -0.17, "conduction_offset_eV": -0.94, "work_of_separation_J_per_m2": 1.07, "shortest_distance_across_A": 1.73, "interface_dipole_eV": -0.57, "alignment": "staggered (type II), with the lower conduction edge in InN and the higher valence edge in AgInS₂"}, "standard_errors": {"valence_offset_eV": 0.2, "conduction_offset_eV": 0.2, "interface_dipole_eV": 0.2}, "definitions": {"valence_offset_eV": "The film's valence edge less the substrate's.", "conduction_offset_eV": "The film's conduction edge less the substrate's.", "work_of_separation_J_per_m2": "The energy to part the interface into two relaxed slabs, with the film still strained.", "shortest_distance_across_A": "The shortest distance between an atom of the substrate and one of the film.", "interface_dipole_eV": "How far joining raises the film's levels against the substrate's, from where a common vacuum level puts them.", "standard_errors": "Rough allowances for tied endings, a field in a slab, charge in r²SCAN's bands or a semimetal's gap on the k-mesh. They aren't statistical, and leave out the method's own error."}, "search": ["the learned potential PET-MAD, with D3's dispersion, relaxed 32 placings of 2 pairs of endings, and has a work of separation of 1.03 J/m² for this one", "AgInS₂ ends, before relaxing and in one cell of its face, in S, In at 0.6 Å, S at 1.2 Å, In at 1.9 Å", "InN ends, before relaxing and in one cell of its face, in In₂N₂, In₂N₂ at 1.8 Å"], "other_endings": ["in the same DFT with AgInS₂ ending in Ag, S at 0.7 Å, Ag at 1.3 Å, S at 2.0 Å, which ranks 0.13 J/m² behind: valence offset −0.32 eV, conduction offset −1.09 eV, dipole −0.55 eV and work of separation 0.95 J/m², with a bare ionisation energy of 6.26 eV for AgInS₂ and N–Ag nearest across (its joined cell's furthest atom, of Ag, moved 1.20 Å; less sure, for charge in r²SCAN's own bands)"], "bonding": "shortest distance across 1.73 Å (N–S, the film's atom first); contacts within 1.17 times their covalent radii and 0.7 Å of both atoms' shortest: N–S 1.3 per nm² at 1.73 Å, N–In 2.7 per nm² at 2.16–2.40 Å, In–S 4.0 per nm² at 2.49–2.69 Å, In–In 1.3 per nm² at 2.79 Å", "structure": {"cell_A": [[5.877, 0.0, 0.0], [0.0, 12.673, 0.0], [0.0, 0.0, 60.48]], "symbols": "Ag S Ag S In S In S Ag S Ag S In S In S Ag S Ag S In S In S Ag S Ag S In S In S Ag S Ag S In S In S Ag S Ag S In S In S Ag S Ag S In S In S Ag S Ag S In S In S Ag S Ag S In S In S Ag S Ag S In S In S In In N N In In N N In In N N In In N N In In N N In In N N In In N N In In N N In In N N In In N N In In N N In In N N In In N N In In N N In In N N In In N N In In N N In In N N In In N N In In N N In In N N In In N N In In N N In In N N In In N N In In N N", "substrate_atoms": 80, "positions_from_the_learned_potential_A": [[3.04, 5.9, 7.31], [1.86, 1.02, 6.7], [0.29, 2.36, 8.05], [1.33, 4.72, 8.43], [2.85, 0.43, 8.83], [4.29, 2.31, 9.64], [2.94, 4.29, 10.28], [4.43, 6.17, 10.85], [5.88, 1.77, 11.56], [1.53, 3.7, 12.21], [5.88, 5.62, 12.87], [4.41, 1.24, 13.57], [2.94, 3.13, 14.17], [4.35, 5.06, 14.82], [5.88, 0.65, 15.47], [1.47, 2.54, 16.07], [5.88, 4.5, 16.77], [4.47, 0.09, 17.42], [2.94, 2.01, 18.07], [4.41, 3.96, 18.78], [2.94, 5.86, 19.37], [1.41, 1.45, 20.02], [5.88, 3.37, 20.68], [1.47, 5.27, 21.27], [2.94, 0.89, 21.98], [4.47, 2.81, 22.63], [2.94, 4.74, 23.28], [1.47, 0.35, 23.98], [5.88, 2.25, 24.58], [1.41, 4.17, 25.23], [5.88, 6.1, 25.88], [4.4, 1.65, 26.49], [2.76, 3.46, 27.25], [4.43, 5.39, 27.78], [5.48, 1.44, 28.82], [1.43, 3.09, 29.31], [5.61, 4.85, 29.91], [4.07, 0.4, 30.63], [2.24, 1.93, 31.6], [5.02, 3.41, 31.9], [0.11, 12.24, 7.31], [4.8, 7.36, 6.7], [3.23, 8.7, 8.05], [4.27, 11.06, 8.43], [5.79, 6.77, 8.83], [1.35, 8.65, 9.64], [0.0, 10.63, 10.28], [1.49, 12.51, 10.85], [2.94, 8.11, 11.56], [4.47, 10.03, 12.21], [2.94, 11.96, 12.87], [1.47, 7.57, 13.57], [5.88, 9.47, 14.17], [1.41, 11.4, 14.82], [2.94, 6.98, 15.47], [4.41, 8.88, 16.07], [2.94, 10.83, 16.77], [1.53, 6.42, 17.42], [5.88, 8.35, 18.07], [1.47, 10.3, 18.78], [5.88, 12.2, 19.37], [4.35, 7.78, 20.02], [2.94, 9.71, 20.68], [4.41, 11.61, 21.27], [5.88, 7.22, 21.98], [1.53, 9.15, 22.63], [5.88, 11.07, 23.28], [4.41, 6.69, 23.98], [2.94, 8.59, 24.58], [4.35, 10.51, 25.23], [2.94, 12.43, 25.88], [1.57, 7.93, 26.56], [0.39, 10.08, 26.85], [1.34, 12.23, 27.76], [3.64, 7.72, 28.15], [4.58, 9.87, 28.86], [2.7, 11.29, 29.51], [4.57, 6.96, 31.01], [5.13, 9.42, 31.25], [1.75, 9.55, 31.02], [2.4, 4.5, 53.55], [5.34, 6.14, 53.54], [4.44, 4.28, 53.78], [1.5, 6.36, 53.78], [2.27, 7.48, 52.13], [5.21, 3.16, 52.13], [4.47, 7.46, 52.09], [1.53, 3.19, 52.09], [2.28, 4.29, 50.32], [5.22, 6.35, 50.32], [4.48, 4.29, 50.36], [1.54, 6.36, 50.36], [2.27, 7.45, 48.63], [5.21, 3.19, 48.62], [4.47, 7.47, 48.62], [1.53, 3.18, 48.63], [2.27, 4.28, 46.9], [5.21, 6.36, 46.9], [4.47, 4.3, 46.9], [1.53, 6.35, 46.9], [2.27, 7.45, 45.17], [5.21, 3.19, 45.17], [4.47, 7.47, 45.17], [1.53, 3.18, 45.17], [2.27, 4.28, 43.44], [5.21, 6.36, 43.44], [4.47, 4.3, 43.44], [1.53, 6.35, 43.44], [2.27, 7.45, 41.71], [5.21, 3.19, 41.71], [4.47, 7.47, 41.71], [1.53, 3.18, 41.71], [2.27, 4.28, 39.98], [5.21, 6.36, 39.98], [4.47, 4.3, 39.98], [1.53, 6.35, 39.98], [2.27, 7.45, 38.25], [5.21, 3.19, 38.25], [4.47, 7.47, 38.25], [1.53, 3.18, 38.25], [2.26, 4.32, 36.56], [5.23, 6.37, 36.56], [4.46, 4.3, 36.54], [1.54, 6.38, 36.53], [2.3, 7.44, 34.74], [5.22, 3.09, 34.92], [4.48, 7.49, 34.83], [1.5, 3.12, 34.93], [2.17, 4.25, 33.15], [5.33, 6.29, 33.27], [4.43, 4.28, 33.24], [1.52, 6.2, 33.22], [2.4, 10.84, 53.55], [5.34, 12.48, 53.54], [4.44, 10.62, 53.78], [1.5, 0.02, 53.78], [2.27, 1.15, 52.13], [5.21, 9.5, 52.13], [4.47, 1.12, 52.09], [1.53, 9.52, 52.09], [2.28, 10.63, 50.32], [5.22, 0.02, 50.32], [4.48, 10.62, 50.36], [1.54, 0.02, 50.36], [2.27, 1.11, 48.63], [5.21, 9.53, 48.62], [4.47, 1.13, 48.62], [1.53, 9.52, 48.63], [2.27, 10.62, 46.9], [5.21, 0.03, 46.9], [4.47, 10.63, 46.9], [1.53, 0.01, 46.9], [2.27, 1.11, 45.17], [5.21, 9.53, 45.17], [4.47, 1.13, 45.17], [1.53, 9.52, 45.17], [2.27, 10.62, 43.44], [5.21, 0.03, 43.44], [4.47, 10.63, 43.44], [1.53, 0.01, 43.44], [2.27, 1.11, 41.71], [5.21, 9.53, 41.71], [4.47, 1.13, 41.71], [1.53, 9.52, 41.71], [2.27, 10.62, 39.98], [5.21, 0.03, 39.98], [4.47, 10.63, 39.98], [1.53, 0.01, 39.98], [2.27, 1.11, 38.25], [5.21, 9.53, 38.25], [4.47, 1.13, 38.25], [1.53, 9.52, 38.25], [2.28, 10.6, 36.54], [5.2, 0.0, 36.53], [4.48, 10.62, 36.49], [1.53, 12.66, 36.52], [2.25, 1.1, 34.81], [5.25, 9.52, 34.79], [4.46, 1.05, 34.71], [1.57, 9.56, 34.74], [2.34, 10.78, 33.13], [5.27, 12.64, 33.0], [4.53, 10.56, 32.98], [1.53, 0.15, 32.95]], "relaxed_positions_A": [[3.04, 5.9, 7.31], [1.86, 1.02, 6.7], [0.29, 2.36, 8.05], [1.33, 4.72, 8.43], [2.85, 0.43, 8.83], [4.29, 2.31, 9.64], [2.94, 4.29, 10.28], [4.43, 6.17, 10.85], [5.88, 1.77, 11.56], [1.53, 3.7, 12.21], [5.88, 5.62, 12.87], [4.41, 1.24, 13.57], [2.94, 3.13, 14.17], [4.35, 5.06, 14.82], [5.88, 0.65, 15.47], [1.47, 2.54, 16.07], [5.88, 4.5, 16.77], [4.47, 0.09, 17.42], [2.94, 2.01, 18.07], [4.41, 3.96, 18.78], [2.94, 5.86, 19.37], [1.41, 1.45, 20.02], [5.88, 3.37, 20.68], [1.47, 5.27, 21.27], [2.94, 0.89, 21.98], [4.47, 2.81, 22.63], [2.94, 4.74, 23.28], [1.47, 0.35, 23.98], [5.88, 2.25, 24.58], [1.41, 4.17, 25.23], [5.88, 6.1, 25.88], [4.42, 1.64, 26.49], [2.8, 3.45, 27.24], [4.42, 5.41, 27.77], [5.53, 1.44, 28.81], [1.43, 3.14, 29.3], [5.62, 4.88, 29.91], [4.12, 0.39, 30.62], [2.29, 1.95, 31.58], [5.06, 3.42, 31.88], [0.11, 12.24, 7.31], [4.8, 7.36, 6.7], [3.23, 8.7, 8.05], [4.27, 11.06, 8.43], [5.79, 6.77, 8.83], [1.35, 8.65, 9.64], [0.0, 10.63, 10.28], [1.49, 12.51, 10.85], [2.94, 8.11, 11.56], [4.47, 10.03, 12.21], [2.94, 11.96, 12.87], [1.47, 7.57, 13.57], [5.88, 9.47, 14.17], [1.41, 11.4, 14.82], [2.94, 6.98, 15.47], [4.41, 8.88, 16.07], [2.94, 10.83, 16.77], [1.53, 6.42, 17.42], [5.88, 8.35, 18.07], [1.47, 10.3, 18.78], [5.88, 12.2, 19.37], [4.35, 7.78, 20.02], [2.94, 9.71, 20.68], [4.41, 11.61, 21.27], [5.88, 7.22, 21.98], [1.53, 9.15, 22.63], [5.88, 11.07, 23.28], [4.41, 6.69, 23.98], [2.94, 8.59, 24.58], [4.35, 10.51, 25.23], [2.94, 12.43, 25.88], [1.55, 7.94, 26.54], [0.36, 10.08, 26.89], [1.34, 12.23, 27.76], [3.53, 7.69, 28.2], [4.55, 9.83, 28.86], [2.71, 11.29, 29.52], [4.55, 6.96, 31.01], [5.11, 9.42, 31.25], [1.73, 9.54, 31.02], [2.41, 4.5, 53.56], [5.35, 6.14, 53.55], [4.44, 4.28, 53.8], [1.5, 6.36, 53.79], [2.28, 7.48, 52.14], [5.21, 3.16, 52.14], [4.47, 7.46, 52.1], [1.53, 3.18, 52.1], [2.28, 4.29, 50.33], [5.22, 6.35, 50.33], [4.49, 4.28, 50.37], [1.55, 6.36, 50.37], [2.27, 7.45, 48.64], [5.21, 3.19, 48.64], [4.48, 7.46, 48.64], [1.54, 3.18, 48.64], [2.27, 4.28, 46.91], [5.21, 6.36, 46.91], [4.48, 4.3, 46.91], [1.54, 6.35, 46.91], [2.27, 7.45, 45.18], [5.21, 3.19, 45.18], [4.48, 7.46, 45.18], [1.54, 3.18, 45.18], [2.27, 4.28, 43.45], [5.21, 6.36, 43.45], [4.48, 4.3, 43.45], [1.54, 6.35, 43.45], [2.27, 7.45, 41.72], [5.21, 3.19, 41.72], [4.48, 7.46, 41.72], [1.54, 3.18, 41.72], [2.27, 4.28, 39.99], [5.21, 6.36, 39.99], [4.48, 4.3, 39.99], [1.54, 6.35, 39.99], [2.27, 7.45, 38.27], [5.21, 3.19, 38.26], [4.48, 7.46, 38.26], [1.54, 3.18, 38.27], [2.26, 4.32, 36.57], [5.23, 6.36, 36.56], [4.46, 4.3, 36.55], [1.55, 6.38, 36.55], [2.3, 7.44, 34.74], [5.22, 3.09, 34.92], [4.48, 7.49, 34.85], [1.5, 3.12, 34.94], [2.2, 4.24, 33.17], [5.32, 6.28, 33.28], [4.45, 4.27, 33.25], [1.53, 6.2, 33.23], [2.41, 10.84, 53.56], [5.35, 12.48, 53.55], [4.44, 10.62, 53.8], [1.5, 0.02, 53.79], [2.28, 1.14, 52.14], [5.21, 9.5, 52.14], [4.47, 1.12, 52.1], [1.53, 9.52, 52.1], [2.28, 10.63, 50.33], [5.22, 0.02, 50.33], [4.49, 10.62, 50.37], [1.55, 0.02, 50.37], [2.27, 1.11, 48.64], [5.21, 9.53, 48.64], [4.48, 1.13, 48.64], [1.54, 9.52, 48.64], [2.27, 10.62, 46.91], [5.21, 0.02, 46.91], [4.48, 10.63, 46.91], [1.54, 0.01, 46.91], [2.27, 1.11, 45.18], [5.21, 9.53, 45.18], [4.48, 1.13, 45.18], [1.54, 9.52, 45.18], [2.27, 10.62, 43.45], [5.21, 0.02, 43.45], [4.48, 10.63, 43.45], [1.54, 0.01, 43.45], [2.27, 1.11, 41.72], [5.21, 9.53, 41.72], [4.48, 1.13, 41.72], [1.54, 9.52, 41.72], [2.27, 10.62, 39.99], [5.21, 0.02, 39.99], [4.48, 10.63, 39.99], [1.54, 0.01, 39.99], [2.27, 1.11, 38.27], [5.21, 9.53, 38.26], [4.48, 1.13, 38.26], [1.54, 9.52, 38.27], [2.28, 10.6, 36.54], [5.21, 0.0, 36.53], [4.49, 10.62, 36.51], [1.54, 12.66, 36.53], [2.25, 1.11, 34.8], [5.25, 9.51, 34.8], [4.46, 1.03, 34.72], [1.58, 9.54, 34.76], [2.33, 10.77, 33.14], [5.27, 12.62, 33.0], [4.52, 10.54, 33.0], [1.54, 0.13, 32.96]], "largest_force_eV_per_A": 0.015}, "notes_on_the_results": {"warnings": ["r²SCAN all but closes InN's gap, so its edges are less sure.", "In r²SCAN's narrower gaps the two crystals' bands overlap, so charge that passes between them may make the offsets too small.", "The joined cell has rearranged, moving an atom of S in AgInS₂ by 2.8 Å, and another search could end elsewhere."]}, "run_times": ["structure search with the learned potential PET-MAD and D3 (184 atoms): 511 s on 16 vCPUs (AMD EPYC).", "r²SCAN+rVV10 potentials and edges of a bulk crystal in our DFT code, 2 runs (4 to 8 atoms): 4 to 7 s each on 16 vCPUs (AMD EPYC).", "HSE06 band edges of a bulk crystal in our DFT code, 2 runs (4 to 8 atoms): 6 to 20 s each on 16 vCPUs (AMD EPYC).", "r²SCAN+rVV10 relaxation of a slab in our DFT code, 5 runs (80 to 184 atoms): 46 to 762 s each on 16 vCPUs (AMD EPYC, Intel Xeon).", "r²SCAN+rVV10 single point of a slab in our DFT code, 5 runs (80 to 184 atoms): 38 to 354 s each on 16 vCPUs (AMD EPYC, Intel Xeon)."]}